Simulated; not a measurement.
{"series": "Slip in rock-salt ScN", "what_changes": "the fault or slip", "about": "These values are gathered from the members' own records, and the series may have further members that aren't given here. A pair of members is compared in the methods that have both. The methods disagree on it if two put it in opposite orders, each by more than any stated margin, and it's otherwise too close to tell if one is within that margin. Signs are counted likewise. A percentage is null where the mean size is within the margin. Agreement between methods doesn't show that they're right.", "quantities": [{"quantity": "the highest energy on the straight path, in mJ/m²", "methods_and_checks": ["r²SCAN relaxed a member in the DFT code, with plane waves and PAW, and any other functional is a single point on that structure, scaled to its own volume but for HSE06 and TASK. The energy of slip hasn't been checked against measurements."], "members": [{"member": "slip by 1/2[1 -1 0] on (1 1 0)", "r2SCAN": 1559.0, "HSE06": 1570.0, "PBEsol": 1622.0, "LDA": 1749.0}, {"member": "slip by 1/2[1 -1 0] on (1 1 1)", "r2SCAN": 2778.0, "HSE06": 2854.0, "PBEsol": 2778.0, "LDA": 2946.0}, {"member": "slip by 1/2[1 1 0] on (0 0 1)", "r2SCAN": 2522.0, "HSE06": 2559.0, "PBEsol": 2492.0, "LDA": 2691.0}, {"member": "slip by 1/6[-1 -1 2] on (1 1 1)", "r2SCAN": 2137.0, "HSE06": 2222.0, "PBEsol": 2107.0, "LDA": 2177.0}], "agreement": {"margin": 5.0, "all methods": {"on_each_member's_sign": {"agree": 4, "disagree": 0}, "on_each_pair's_order": {"agree": 6, "disagree": 0}}, "HSE06 against r2SCAN": {"on_each_member's_sign": {"agree": 4, "disagree": 0}, "on_each_pair's_order": {"agree": 6, "disagree": 0}, "mean_difference": 52.2, "mean_absolute_difference_as_percent_of_the_mean_size": 2.3, "mean_absolute_difference_in_changes_between_members_as_percent_of_their_mean_size": 6.5}, "PBEsol against r2SCAN": {"on_each_member's_sign": {"agree": 4, "disagree": 0}, "on_each_pair's_order": {"agree": 6, "disagree": 0}, "mean_difference": 0.75, "mean_absolute_difference_as_percent_of_the_mean_size": 1.4, "mean_absolute_difference_in_changes_between_members_as_percent_of_their_mean_size": 7.6}, "LDA against r2SCAN": {"on_each_member's_sign": {"agree": 4, "disagree": 0}, "on_each_pair's_order": {"agree": 6, "disagree": 0}, "mean_difference": 142.0, "mean_absolute_difference_as_percent_of_the_mean_size": 6.3, "mean_absolute_difference_in_changes_between_members_as_percent_of_their_mean_size": 11.2}}}]}